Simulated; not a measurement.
{"formula": "La2B5", "space_group": "C2/c", "property": "orbital make-up of the electronic states", "method": {"name": "r²SCAN, with Löwdin's projections of the states", "program": "our DFT code", "known_error": "In our tests on 61 crystals, our DFT code and VASP agreed within 0.05 eV on a centre and 1 point on a share nine times in ten, but another choice of orbitals often changes a share by 10 to 60% of itself, and typically moves a centre by 0.1 eV, or by 0.3 for an early metal's d and 0.7 for a metal's p."}, "notes": ["Our DFT code projects the states on free atoms' orbitals, made orthogonal by Löwdin's method, and our own script averages over energy, so counts and shares are approximate.", "A shell's centre is the mean energy of the middle 80% of its filled states, over all its element's atoms, and its marks are the means around their 10% and 90% points. Its count includes its share of the bonds, so a formally empty shell has one too.", "Energies are from the Fermi level, and states are counted down to −12 eV, or −17 for La 5d and B 2p. A shell may have gaps between its marks, so its centre is a mean and needn't be a level. Weight in a distant band can pull a mark far out, and the centre too.", "Densities of states are of both spins, and are converged to about 5%, except beside narrow peaks and in dips. Those at the Fermi level are averaged over about 0.1 eV, so beside a steep edge they take in its tail.", "The rest of the states lies in shells that aren't named, such as most elements' outer s, or in no orbital, as between the atoms. Most metals' empty p shells aren't projected on, so their neighbours' counts and shares take in part of that weight.", "The d shell of La is wide enough to take in part of the neighbours' states, so its weight in the filled states and at the Fermi level can be too high.", "The f shell of La is empty in the free atom, so its count is mixed in from other states, and its weight in the filled states and at the Fermi level depends much on the projection."], "caution": "The crystal's structure or ground state is in some doubt; see the notes after the results.", "values": {"filled_shells": {"La 5d": {"electrons_per_atom": 2.0, "centre_eV": -2.92, "lower_mark_eV": -8.7, "upper_mark_eV": -0.4}, "La 4f": {"electrons_per_atom": 0.2, "centre_eV": -2.38, "lower_mark_eV": -6.8, "upper_mark_eV": -0.3}, "B 2p": {"electrons_per_atom": 2.3, "centre_eV": -4.41, "lower_mark_eV": -10.0, "upper_mark_eV": -1.5}}, "states_at_the_fermi_level_per_eV_per_atom": 0.27, "mean_states_per_eV_per_atom_in_ranges_from_the_fermi_level": {"−1.5 to 0 eV": 0.29, "−0.3 to 0 eV": 0.28, "0 to 0.3 eV": 0.23, "0 to 1.5 eV": 0.35}, "shares_at_the_fermi_level_percent": {"La 5d": 52, "B 2p": 30, "La 4f": 8, "the rest": 10}, "states_at_the_fermi_level_per_eV_per_atom_of_its_element": {"La 5d": 0.49, "La 4f": 0.075, "B 2p": 0.11}}, "structure": {"cell": {"a": 15.645, "b": 7.414, "c": 7.442, "beta": 111.13}, "sites": [["La", "8f", 0.1185, 0.0647, 0.2166], ["La", "8f", 0.1173, 0.4273, 0.5837], ["B", "8f", 0.0462, 0.2468, 0.8407], ["B", "8f", 0.1615, 0.25, 0.9334], ["B", "8f", 0.249, 0.2909, 0.169], ["B", "8f", 0.2497, 0.3451, 0.4045], ["B", "8f", 0.2499, 0.4199, 0.9586]], "relaxed_in": "r²SCAN", "starting_structure": "a guess, made by putting other elements into another crystal's structure, and relaxing or resizing it with learned potentials"}, "ground_state": {"method": "r²SCAN", "program": "our DFT code", "energy_above_hull_meV_per_atom": 6, "magnetic_order": "ferromagnetic", "kind_of_order_is_decided_in_this_method": false}, "notes_on_the_results": {"notes": ["Within 1.5 eV of the Fermi level the density of states, per eV and atom and averaged over about 0.1 eV, is highest (0.49) at the upper end of that range. Within 1.5 eV of the Fermi level it is lowest (0.19) at +0.25 eV.", "The remaining notes are on the crystal's structure and ground state.", "The magnetic order is undecided, since a rougher run with opposed spins, which are slight within the atomic spheres, ended near or below parallel spins and wasn't followed up. DFT often gives a metal weak moments that the real one lacks, so this one's may not be real."]}, "run_times": {"this_property": ["Our DFT code, r²SCAN single point with density of states (28 atoms, 180 k-points, 10×10×10 k-mesh for the density of states, spin-polarised): 10 min on 16 vCPUs (AMD EPYC)."]}}